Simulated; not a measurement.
{"property": "segregation of a dopant, solute or vacancy to a planar fault", "host": "InAs", "host_structure": "zinc-blende", "fault": "coherent twin boundary on (1 1 1)", "guest": "Sc on a site of In, neutral", "series": ["Guests on sites of In at the coherent twin boundary on (1 1 1) in zinc-blende InAs"], "definition": "A segregation energy is that of the cell with the guest at a site, less that with it at the reference, 8.4 Å from the fault's middle. A negative one means that the fault binds the guest. The twin is a rotated one, which keeps the crystal's polarity. The record is for this charge alone, which needn't be the stable one.", "method": "r²SCAN, with plane waves and PAW, in a fixed periodic cell of 240 sites, in which the faults lie 18 Å apart and the guest 15.0 Å from its images. The learned potential PET-MAD, which knows no charge, relaxed 20 starts, with the guest or its neighbours pushed off each site. r²SCAN relaxed every atom, from each ideal site, shaken and without symmetry. The plane waves faded out smoothly about a cutoff of 390 eV, with Gaussian smearing of 0.01 eV, and energies are taken to zero width. The k-mesh was 2×2×1, shifted off Γ. The DFT code's search for lower electronic states ran on each final structure, and included magnetic ones. HSE06 and PBEsol repeated the main sites as single points on r²SCAN's structures, at 300 and 300 eV. The structures were scaled by 0.996 for PBEsol, which brings the pure host to that functional's own volume. There is no spin–orbit coupling, and no vibration or temperature. Neighbours are listed out to 3.23 Å, or to 1.22 times the nearest one's distance if that is more.", "known_errors": "No segregation energy has been checked against a measurement. Wider or longer cells moved ten guests' energies by 0.003 eV (3%) on average, and at most by 0.019. A search with about three times the starts, and harder shakes, changed one of 32 cases drawn at random by over 0.01 eV: an interstitial H, by 0.08. None of those guests had a lone pair.", "segregation_energy_on_the_site_nearest_the_fault's_middle_eV": {"r2SCAN": -0.042, "HSE06": -0.037, "PBEsol": -0.05}, "agreement": "The methods agree on the sign. They span 0.013, or 30% of their mean size.", "sites": [{"height_ang": -1.33, "segregation_energy_eV": {"r2SCAN": -0.042, "HSE06": -0.037, "PBEsol": -0.05}, "r2SCAN": {"without_the_guest": {"stacking": "hexagonal", "neighbours_ang": "3 As at 2.647, 1 As at 2.654", "bader_charge_e": 0.85}, "neighbours_ang": "1 As at 2.630, 3 As at 2.635", "move_off_the_site_ang": 0.01, "bader_charge_e": 1.69, "gap_on_a_mesh_that_misses_the_band_edges_eV": 1.21}}, {"height_ang": 2.21, "segregation_energy_eV": {"r2SCAN": -0.027, "HSE06": -0.027, "PBEsol": -0.03}, "r2SCAN": {"without_the_guest": {"stacking": "cubic", "neighbours_ang": "4 As at 2.645", "bader_charge_e": 0.85}, "neighbours_ang": "3 As at 2.633, 1 As at 2.641", "move_off_the_site_ang": 0.03, "bader_charge_e": 1.69, "gap_on_a_mesh_that_misses_the_band_edges_eV": 1.21}}, {"height_ang": -4.86, "segregation_energy_eV": {"r2SCAN": -0.006}, "r2SCAN": {"without_the_guest": {"stacking": "cubic", "neighbours_ang": "4 As at 2.645", "bader_charge_e": 0.85}, "neighbours_ang": "4 As at 2.632", "move_off_the_site_ang": 0.0, "bader_charge_e": 1.69, "gap_on_a_mesh_that_misses_the_band_edges_eV": 1.21}}, {"height_ang": 5.73, "segregation_energy_eV": {"r2SCAN": 0.0}, "r2SCAN": {"without_the_guest": {"stacking": "cubic", "neighbours_ang": "4 As at 2.645", "bader_charge_e": 0.84}, "neighbours_ang": "4 As at 2.633", "move_off_the_site_ang": 0.0, "bader_charge_e": 1.69, "gap_on_a_mesh_that_misses_the_band_edges_eV": 1.21}}, {"height_ang": -8.38, "role": "the reference", "stands_at_eV": 0.0, "r2SCAN": {"without_the_guest": {"stacking": "cubic", "neighbours_ang": "4 As at 2.645", "bader_charge_e": 0.84}, "neighbours_ang": "4 As at 2.633", "move_off_the_site_ang": 0.0, "bader_charge_e": 1.69, "gap_on_a_mesh_that_misses_the_band_edges_eV": 1.21}}], "change_in_the_fault's_energy_for_each_percent_of_those_sites_mJ_per_m2": {"about": "It's an estimate for dilute guests spread at random, with no segregation. One part sums the energies on the 3 atomic planes of In nearest the fault, and is uncertain by about 0.1, from the reference alone. The other is from the clean fault's energies in the DFT code under biaxial strains of ±2%, as each per cent changes the lattice by +0%, taken as alike along all axes.", "r2SCAN": -0.7, "its_parts": {"from_the_sites": -0.7, "from_the_lattice": 0.0}}, "relaxation_volume_at_the_reference_from_the_cell's_pressure_r2SCAN_ang3": 0.1, "clean_fault_r2SCAN": {"energy_mJ_per_m2": 13.7, "expansion_along_the_normal_ang": 0.008, "volume_for_each_site_ang3": 28.51}, "perfect_crystal_r2SCAN": {"space_group": "F-43m (216)", "unstrained_cell_to_which_the_indices_refer": {"a_ang": 6.109, "b_ang": 6.109, "c_ang": 6.109, "alpha": 90.0, "beta": 90.0, "gamma": 90.0}, "bulk_modulus_at_fixed_shape_and_sites_GPa": 57, "unstrained_gap_eV": 0.09}, "structures_r2SCAN": {"about": "The atoms are those nearest the guest, in Å from it, with z along the fault's normal.", "cell_ang": [[12.959, -7.482, 0.0], [0.0, 14.964, 0.0], [0.0, 0.0, 35.287]], "at_a_height_of_-1.33_ang": ["Sc 0.000 0.000 0.000", "As -0.001 -0.001 2.630", "As 2.147 1.239 -0.894", "As 0.000 -2.479 -0.894", "As -2.147 1.239 -0.894", "In 2.155 1.244 3.532", "In 2.169 3.738 -0.018", "In 4.322 0.008 -0.019", "In -0.001 -2.491 3.532", "In -4.322 0.008 -0.019", "In -2.158 1.244 3.532", "In -2.170 3.738 -0.019", "In -2.153 -3.748 -0.018", "In 2.153 -3.748 -0.019", "In 2.168 1.252 -3.540", "In -0.001 -2.504 -3.539", "In -2.169 1.251 -3.540"], "at_the_reference": ["Sc 0.000 0.000 0.000", "As 0.001 0.000 2.633", "As 2.150 1.241 -0.876", "As 0.001 -2.482 -0.877", "As -2.150 1.241 -0.877", "In 2.169 1.252 -3.523", "In -2.153 -1.243 3.535", "In -2.153 -3.747 -0.004", "In 0.000 -2.504 -3.523", "In -4.322 0.008 -0.005", "In -2.168 1.252 -3.524", "In 2.169 3.739 -0.004", "In 4.323 0.008 -0.004", "In 2.156 -1.244 3.535", "In 0.001 2.488 3.535", "In -2.168 3.740 -0.005", "In 2.155 -3.748 -0.005"]}, "run_times": ["r²SCAN relaxation of the perfect crystal, in the DFT code (2 atoms): 10 s on 8 vCPUs (AMD EPYC).", "r²SCAN relaxation of a fault, with single points of it and of the perfect crystal, in the DFT code (20 atoms): 141 s on 16 vCPUs (AMD EPYC).", "a search of a guest's sites and forms on the learned potential PET-MAD (240 atoms): 140 s on 16 vCPUs (AMD EPYC).", "r²SCAN runs of the wide cell without a guest, in the DFT code, 2 runs (240 atoms): 94 to 528 s each on 16 vCPUs (AMD EPYC, AMD EPYC 9755).", "r²SCAN relaxation and single point of a guest at one site, in the DFT code, 5 runs (240 atoms): 703 to 2,038 s each on 16 vCPUs (AMD EPYC, Intel Xeon, Intel Xeon 6975P-C).", "HSE06 single points on r²SCAN's structures, in the DFT code (240 atoms): 128 s on one H100.", "PBEsol search for the perfect crystal's volume, in the DFT code (2 atoms): 4 s on 8 vCPUs (AMD EPYC).", "PBEsol single points on r²SCAN's structures, in the DFT code, 3 runs (240 atoms): 490 to 594 s each on 16 vCPUs (Intel Xeon 6975P-C)."]}